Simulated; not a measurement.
{"material": "P4₂/nmc ZrO₂(101) on Pmn2₁ Ag₃PS₄(100)", "family": "junctions of semiconductors and insulators", "design": {"substrate": "Ag3PS4", "film": "ZrO2 P4_2/nmc", "fit": 1}, "method": "One abrupt interface between two stoichiometric slabs in vacuum, at 0 K, with the film strained to the substrate. Indices are on the axes of each space group's standard setting. Each crystal was relaxed beforehand in r²SCAN+rVV10 in VASP. The learned potential PET-MAD ranked its faces and endings, and with D3 chose the arrangement, and but for magnetic metals and some other magnets set the film's thinning and inner displacements and each slab's far face, which DFT holds as they are. r²SCAN+rVV10 in our DFT code (PAW, 480 eV, dipole correction) relaxed up to 6 Å on each side of the interface, and the same atoms of each slab alone, for up to three pairs of endings. The values are those of the pair with the highest work of separation less the cost of its two cuts, which is the potential's less what the bare slabs gain in DFT. Band edges are those of the unstrained bulk crystals in HSE06, plus any spin–orbit shift from r²SCAN in VASP, lined up by the atoms' potentials in each slab's middle, and followed to the interface along any field there.", "check_against_measurements": {"summary": "The valence offsets were compared with published measurements on 103 pairs, whatever face was measured, and the conduction offsets on 40, many of them derived from measured gaps. They were 0.91 and 0.93 eV off (root mean square). Half of the valence offsets were within 0.38 eV, but 19 missed by over 1 eV, and the worst by 3.9 eV. Sorted afterwards, those with a face that is said to be made neutral by a partly filled plane, or with a warning of a field, did no better than predicting no change, and those with a gap of over 6 eV were about 1.2 eV off. The work and the dipole are unchecked. About a fifth of the library was added after this comparison: most of its magnets, ordered alloys and semimetals, every crystal of over 24 atoms, and those with Pr, Nd or a noble gas.", "properties": {"valence offset": {"bar": "missed, with a mean error in a change of 0.92 eV, against a bar of 0.35 and 1.76 for predicting no change", "least_change_taken_as_resolved": "0.95 eV"}, "conduction offset": {"bar": "missed, with a mean error in a change of 0.70 eV, against a bar of 0.35 and 1.42 for predicting no change", "least_change_taken_as_resolved": "0.95 eV"}}}, "warnings": ["Nothing tests how far the two crystals would react in time, or whether this interface could be grown. Other faces, endings or oxygen contents can give very different values."], "caution": "Some of these results are doubtful; see the notes after them.", "substrate": {"formula": "Ag3PS4", "space_group": "Pmn2_1", "lattice_lengths_A": [7.557, 6.855, 6.489], "face": "(100)", "cells_in_the_ending": 1, "outer_planes_before_relaxing": "AgS, AgPS₂ at 1.7 Å", "on_the_relaxed_bare_face": "each element's outermost atom lies at a depth of 0.0 Å for S, 0.6 Å for Ag and 1.6 Å for P", "hse06_gap_eV": 2.3, "r2scan_rvv10_gap_without_spin_orbit_coupling_eV": 1.55, "spin_orbit_coupling_included": true, "bare_ionisation_energy_eV": 6.06, "bare_electron_affinity_eV": 3.76}, "film": {"formula": "ZrO2", "space_group": "P4_2/nmc", "lattice_lengths_A": [3.596, 3.596, 5.201], "face": "(101)", "cells_in_the_ending": 1, "outer_planes_before_relaxing": "O₂, Zr₂ at 0.9 Å, O₂ at 1.6 Å, O₂ at 3.1 Å", "on_the_relaxed_bare_face": "each element's outermost atom lies at a depth of 0.0 Å for O and 0.8 Å for Zr", "note": "The lattice lengths are the unstrained crystal's, and the bare levels the strained film's.", "hse06_gap_eV": 5.69, "r2scan_rvv10_gap_without_spin_orbit_coupling_eV": 4.58, "spin_orbit_coupling_included": true, "bare_ionisation_energy_eV": 8.65, "bare_electron_affinity_eV": 2.96}, "fit": "2 cells of ZrO₂(101) on 1 of Ag₃PS₄(100), with [10-1] along [001], in 44.5 Å² and 132 atoms; the film is strained by +2.6% and −4.7% in the plane and +2.0% along its normal", "values": {"valence_offset_eV": -2.38, "conduction_offset_eV": 1.01, "work_of_separation_J_per_m2": 0.58, "shortest_distance_across_A": 2.23, "interface_dipole_eV": 0.21, "alignment": "straddling (type I), with the lower conduction edge in Ag₃PS₄ and the higher valence edge in Ag₃PS₄"}, "standard_errors": {}, "definitions": {"valence_offset_eV": "The film's valence edge less the substrate's.", "conduction_offset_eV": "The film's conduction edge less the substrate's.", "work_of_separation_J_per_m2": "The energy to part the interface into two relaxed slabs, with the film still strained.", "shortest_distance_across_A": "The shortest distance between an atom of the substrate and one of the film.", "interface_dipole_eV": "How far joining raises the film's levels against the substrate's, from where a common vacuum level puts them."}, "search": ["the learned potential PET-MAD, with D3's dispersion, relaxed 32 placings, and has a work of separation of 0.62 J/m² for this one", "Ag₃PS₄ ends, before relaxing and in one cell of its face, in AgS, AgPS₂ at 1.7 Å", "ZrO₂ ends, before relaxing and in one cell of its face, in O₂, Zr₂ at 0.9 Å, O₂ at 1.6 Å, O₂ at 3.1 Å"], "other_endings": [], "bonding": "shortest distance across 2.23 Å (O–Ag, the film's atom first); contacts within 1.17 times their covalent radii and 0.7 Å of both atoms' shortest: O–Ag 2.2 per nm² at 2.23 Å, Zr–S 2.2 per nm² at 2.77 Å", "structure": {"cell_A": [[6.489, 0.0, 0.0], [0.0, 6.855, 0.0], [0.0, 0.0, 57.6]], "symbols": "Ag S Ag P S S S Ag Ag S Ag P S S S Ag Ag S Ag P S S S Ag Ag S Ag P S S S Ag Ag S Ag P S S S Ag Ag S Ag P S S S Ag O O Zr Zr O O O O Zr Zr O O O O Zr Zr O O O O Zr Zr O O O O Zr Zr O O O O Zr Zr O O O O Zr Zr O O O O Zr Zr O O O O Zr Zr O O O O Zr Zr O O O O Zr Zr O O O O Zr Zr O O O O Zr Zr O O O O Zr Zr O O", "substrate_atoms": 48, "positions_from_the_learned_potential_A": [[2.64, 2.48, 7.69], [2.31, 4.72, 7.07], [6.29, 0.55, 9.37], [3.24, 5.5, 8.7], [2.39, 0.54, 8.95], [5.26, 5.43, 8.41], [2.69, 4.56, 10.48], [3.55, 2.12, 10.54], [0.14, 4.88, 10.65], [5.99, 2.41, 10.96], [3.22, 5.85, 12.61], [0.17, 1.34, 12.61], [5.79, 6.33, 12.61], [2.21, 1.32, 12.61], [6.02, 2.36, 14.29], [0.34, 4.81, 14.3], [3.58, 2.04, 14.71], [2.78, 4.49, 14.72], [6.47, 1.0, 16.39], [3.41, 5.52, 16.39], [2.55, 0.52, 16.39], [5.45, 5.53, 16.39], [2.78, 4.49, 18.07], [3.58, 2.04, 18.08], [0.34, 4.81, 18.49], [6.02, 2.36, 18.5], [3.22, 5.85, 20.17], [0.17, 1.34, 20.17], [5.79, 6.33, 20.17], [2.21, 1.32, 20.17], [6.02, 2.36, 21.85], [0.34, 4.81, 21.86], [3.58, 2.04, 22.26], [2.78, 4.49, 22.28], [0.11, 0.81, 23.8], [3.42, 5.5, 23.97], [2.65, 0.55, 24.03], [5.46, 5.43, 23.99], [2.71, 4.48, 25.64], [3.52, 2.05, 25.98], [0.23, 4.83, 26.17], [6.07, 2.28, 25.84], [3.16, 6.29, 27.28], [0.06, 1.46, 27.68], [5.69, 6.42, 27.84], [2.06, 1.48, 28.08], [5.51, 2.68, 28.96], [0.52, 4.68, 29.11], [3.46, 5.65, 50.53], [6.21, 3.94, 50.52], [2.43, 3.94, 49.6], [5.47, 5.65, 49.73], [1.3, 5.65, 49.12], [4.23, 3.94, 48.72], [5.75, 5.65, 47.61], [2.07, 3.94, 47.39], [4.52, 3.94, 46.67], [1.15, 5.65, 46.77], [3.58, 5.65, 46.11], [6.41, 3.94, 45.8], [1.48, 5.65, 44.66], [4.24, 3.94, 44.34], [0.16, 3.94, 43.74], [3.35, 5.65, 43.72], [5.75, 5.65, 43.14], [2.03, 3.94, 42.8], [3.58, 5.65, 41.64], [6.34, 3.94, 41.32], [2.26, 3.94, 40.72], [5.45, 5.65, 40.7], [1.36, 5.65, 40.12], [4.13, 3.94, 39.79], [5.68, 5.65, 38.62], [1.95, 3.94, 38.31], [4.36, 3.94, 37.71], [1.06, 5.65, 37.69], [3.46, 5.65, 37.11], [6.23, 3.94, 36.77], [1.29, 5.66, 35.62], [4.14, 3.93, 35.3], [0.03, 3.93, 34.68], [3.18, 5.65, 34.79], [5.6, 5.66, 34.04], [1.94, 3.91, 33.85], [3.4, 5.67, 32.75], [6.4, 3.99, 32.24], [2.25, 3.92, 31.76], [5.19, 5.66, 31.84], [1.63, 5.63, 30.79], [4.17, 4.0, 30.92], [3.46, 2.23, 50.53], [6.21, 0.51, 50.52], [2.43, 0.51, 49.6], [5.47, 2.22, 49.73], [1.3, 2.22, 49.12], [4.23, 0.51, 48.72], [5.75, 2.22, 47.61], [2.07, 0.51, 47.39], [4.52, 0.51, 46.67], [1.15, 2.22, 46.77], [3.58, 2.22, 46.11], [6.41, 0.51, 45.8], [1.48, 2.22, 44.66], [4.24, 0.51, 44.34], [0.16, 0.51, 43.74], [3.35, 2.22, 43.72], [5.75, 2.22, 43.14], [2.03, 0.52, 42.8], [3.58, 2.22, 41.64], [6.34, 0.51, 41.32], [2.26, 0.51, 40.72], [5.45, 2.22, 40.7], [1.36, 2.22, 40.12], [4.13, 0.52, 39.79], [5.68, 2.22, 38.62], [1.95, 0.51, 38.31], [4.36, 0.51, 37.71], [1.06, 2.22, 37.69], [3.46, 2.22, 37.11], [6.23, 0.52, 36.77], [1.29, 2.22, 35.63], [4.13, 0.52, 35.31], [0.05, 0.52, 34.67], [3.18, 2.22, 34.72], [5.69, 2.22, 33.98], [1.94, 0.55, 33.82], [3.53, 2.23, 32.67], [6.41, 0.46, 32.22], [2.25, 0.52, 31.7], [5.38, 2.21, 31.69], [1.43, 2.23, 31.03], [4.19, 0.47, 30.9]], "relaxed_positions_A": [[2.64, 2.48, 7.69], [2.31, 4.72, 7.07], [6.29, 0.55, 9.37], [3.24, 5.5, 8.7], [2.39, 0.54, 8.95], [5.26, 5.43, 8.41], [2.69, 4.56, 10.48], [3.55, 2.12, 10.54], [0.14, 4.88, 10.65], [5.99, 2.41, 10.96], [3.22, 5.85, 12.61], [0.17, 1.34, 12.61], [5.79, 6.33, 12.61], [2.21, 1.32, 12.61], [6.02, 2.36, 14.29], [0.34, 4.81, 14.3], [3.58, 2.04, 14.71], [2.78, 4.49, 14.72], [6.47, 1.0, 16.39], [3.41, 5.52, 16.39], [2.55, 0.52, 16.39], [5.45, 5.53, 16.39], [2.78, 4.49, 18.07], [3.58, 2.04, 18.08], [0.34, 4.81, 18.49], [6.02, 2.36, 18.5], [3.22, 5.85, 20.17], [0.17, 1.34, 20.17], [5.79, 6.33, 20.17], [2.21, 1.32, 20.17], [6.02, 2.36, 21.85], [0.34, 4.81, 21.86], [3.58, 2.04, 22.26], [2.78, 4.49, 22.28], [0.11, 0.83, 23.81], [3.41, 5.5, 23.96], [2.65, 0.56, 24.03], [5.46, 5.45, 23.98], [2.72, 4.5, 25.65], [3.54, 2.08, 25.94], [0.24, 4.85, 26.15], [6.09, 2.29, 25.84], [3.18, 6.33, 27.28], [0.06, 1.48, 27.68], [5.71, 6.43, 27.84], [2.07, 1.52, 28.09], [5.52, 2.71, 28.96], [0.56, 4.69, 29.07], [3.44, 5.65, 50.54], [6.19, 3.93, 50.52], [2.41, 3.93, 49.61], [5.45, 5.64, 49.74], [1.28, 5.64, 49.13], [4.21, 3.93, 48.73], [5.73, 5.64, 47.62], [2.06, 3.93, 47.4], [4.5, 3.93, 46.68], [1.13, 5.64, 46.78], [3.56, 5.64, 46.12], [6.39, 3.93, 45.81], [1.46, 5.64, 44.66], [4.22, 3.93, 44.35], [0.15, 3.93, 43.75], [3.33, 5.64, 43.73], [5.73, 5.64, 43.15], [2.01, 3.93, 42.81], [3.56, 5.64, 41.65], [6.32, 3.93, 41.33], [2.24, 3.93, 40.73], [5.43, 5.64, 40.71], [1.34, 5.64, 40.13], [4.11, 3.93, 39.8], [5.66, 5.64, 38.63], [1.93, 3.93, 38.32], [4.34, 3.93, 37.72], [1.04, 5.64, 37.7], [3.44, 5.64, 37.12], [6.21, 3.93, 36.78], [1.27, 5.65, 35.62], [4.13, 3.91, 35.31], [0.02, 3.92, 34.67], [3.18, 5.64, 34.79], [5.58, 5.65, 34.06], [1.93, 3.9, 33.85], [3.38, 5.65, 32.75], [6.39, 4.0, 32.26], [2.25, 3.91, 31.76], [5.18, 5.64, 31.83], [1.64, 5.61, 30.78], [4.16, 4.0, 30.93], [3.44, 2.22, 50.54], [6.19, 0.5, 50.52], [2.41, 0.5, 49.61], [5.45, 2.21, 49.74], [1.28, 2.22, 49.13], [4.21, 0.5, 48.73], [5.73, 2.22, 47.62], [2.06, 0.5, 47.4], [4.5, 0.5, 46.68], [1.13, 2.21, 46.78], [3.56, 2.22, 46.12], [6.39, 0.5, 45.81], [1.46, 2.21, 44.66], [4.22, 0.5, 44.35], [0.15, 0.5, 43.75], [3.33, 2.22, 43.73], [5.73, 2.21, 43.15], [2.01, 0.51, 42.81], [3.56, 2.21, 41.65], [6.32, 0.5, 41.33], [2.24, 0.5, 40.73], [5.43, 2.22, 40.71], [1.34, 2.21, 40.13], [4.11, 0.51, 39.8], [5.66, 2.21, 38.63], [1.93, 0.5, 38.32], [4.34, 0.5, 37.72], [1.04, 2.22, 37.7], [3.44, 2.21, 37.12], [6.21, 0.51, 36.78], [1.28, 2.21, 35.63], [4.12, 0.51, 35.32], [0.04, 0.51, 34.68], [3.17, 2.21, 34.71], [5.68, 2.2, 33.98], [1.93, 0.53, 33.83], [3.52, 2.22, 32.66], [6.42, 0.43, 32.22], [2.24, 0.51, 31.7], [5.41, 2.19, 31.68], [1.39, 2.22, 31.07], [4.19, 0.47, 30.92]], "largest_force_eV_per_A": 0.06}, "notes_on_the_results": {"warnings": ["The slab of ZrO₂ carries a field, by which its levels are put 0.17 eV lower at the interface than in its middle. The values are less sure for that."]}, "run_times": ["structure search with the learned potential PET-MAD and D3 (132 atoms): 402 s on 16 vCPUs (AMD EPYC).", "r²SCAN+rVV10 potentials and edges of a bulk crystal in our DFT code, 2 runs (6 to 16 atoms): 4 to 18 s each on 16 vCPUs (AMD EPYC, Intel Xeon).", "HSE06 band edges of a bulk crystal in our DFT code, 2 runs (6 to 16 atoms): 6 to 8 s each on 16 vCPUs (AMD EPYC).", "r²SCAN+rVV10 relaxation of a slab in our DFT code, 3 runs (48 to 132 atoms): 46 to 380 s each on 16 vCPUs (Intel Xeon).", "r²SCAN+rVV10 single point of a slab in our DFT code, 3 runs (48 to 132 atoms): 50 to 205 s each on 16 vCPUs (Intel Xeon)."]}